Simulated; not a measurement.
{"property": "how strain changes a point defect's energies", "host": "4H-SiC", "formula": "SiC", "defect": "F on a site of C paired with Ti on a site of Si", "symbol": "F_C–Ti_Si", "method": "Plane-wave PAW DFT, in a supercell of 400 sites with one k-point at Γ, Gaussian smearing of 0.01 eV and no symmetry, at 0 K and without vibrations, dispersion or spin–orbit coupling. Each charge starts from its own lowest site, structure and spin, which a search of many sites, rebonded shapes and random moves had found in r²SCAN and HSE06, without strain and with an older build. HSE06 relaxed the atoms to 0.005 eV/Å without strain, and to 0.01 at each strain of the series. DD-r²SCAN and r²SCAN each moved the atoms again, without strain. Each method has its own lattice and elastic constants, and its cutoff's middle is 510 eV in HSE06, 570 eV in DD-r²SCAN and 570 eV in r²SCAN. DD-r²SCAN is a dielectric-dependent global hybrid on r²SCAN, whose 15.1% of exact exchange is the inverse of r²SCAN's optical permittivity. G₀W₀ gives only the slope of the host's gap, on r²SCAN's orbitals and lattice and among 6×6×2 k-points. Each relaxed cell was searched for lower electronic states, with an open shell's net spin held. A strained one starts from the unstrained structure and magnetic order, so another form may come lower under strain. Dipoles come from the stress less the perfect supercell's, averaged over the defect's own symmetry. Charged formation energies have Kumagai and Oba's correction, with r²SCAN's static permittivity and its slope in the strain. Their dipoles take the band edge's own slope, in place of the program's estimated offset.", "known_error": "Against measurements, and as a share of their mean size, HSE06 missed the volumes of 12 dopants in Si, Ge, GaAs and diamond by 20% on average, the pressure shifts of 16 levels in Si, Ge, GaAs and InP by 19%, and the traceless dipoles of 6 defects in Si and diamond by 26%, with every clear sign right. Most of those levels' shifts are largely the band's own. No other host was checked, and so no oxide or nitride.", "definitions": "Strain and stress are positive in tension. The conventional cell's a lies along x and its b in the plane of x and y, and tensors are listed as xx, yy, zz, yz, xz and xy. The elastic dipole is minus the formation energy's slope in the strain, with the atoms' chemical potentials fixed. The relaxation volume is that energy's slope in the pressure, where 1 Å³ is 6.24 meV/GPa. It's the crystal's change of volume at a fixed number of sites. An atom's listed neighbours are only its nearest, and may leave out bonds that are over about a tenth longer. A charged defect's values depend on where its electrons go, and have the Fermi level tied to the valence band's top unless they name the conduction band. Where a strain splits either edge, dipoles and slopes take its mean, while the series takes the highest valence state and the lowest conduction one. Under biaxial strain the crystal is a film on the named plane with a free face, and under uniaxial stress a bar along the named direction with free sides, both by linear elasticity. Slopes are for the printed orientation under each equivalent plane or direction. The series takes at each sign the one that lowers the energy most, as if the defect could turn. Each charge is oriented and turned by itself, so the difference of two charges' printed slopes needn't be a level's. The values hold only for the printed form and its copies under the host's symmetry. Any form on an unlike site or along an unlike bond (basal instead of along c, or the reverse) wasn't strained, though it can lie close in energy and have slopes of the other sign.", "notes": ["By the search it can also take the charge -1, at which it wasn't strained."], "host_crystal": {"space_group": "P6_3mc", "a_b_c_Å": {"HSE06": [3.073, 3.073, 10.056], "DD-r²SCAN": [3.069, 3.069, 10.048], "r²SCAN": [3.078, 3.078, 10.077]}, "volume_per_atom_Å3": {"HSE06": 10.28, "DD-r²SCAN": 10.25, "r²SCAN": 10.33}, "bulk_modulus_GPa": {"HSE06": 232, "DD-r²SCAN": 235, "r²SCAN": 227}, "elastic_constants_in_HSE06_GPa": {"C11": 528, "C12": 115, "C13": 57, "C33": 577, "C44": 171, "C66": 207}, "band_gap_eV": {"HSE06": 3.15, "DD-r²SCAN": 3.51, "r²SCAN": 2.61}, "gap_under_pressure_meV_per_GPa": {"HSE06": 2.3, "DD-r²SCAN": 3.0, "r²SCAN": 2.3, "G₀W₀": 4.4}, "dipole_to_add_per_unit_charge_for_the_conduction_band_in_HSE06_eV": [-2.6, -2.6, 6.8, 0.0, 0.0, 0.0]}, "states": [{"charge": 3, "net_spin_μB": 0, "structure_in_HSE06": {"point_group_within_0.1_Å": "1", "in_words": "One Ti has 3 C at 1.95 to 1.99 Å and 1 F at 2.00 Å, and lies on a site of Si, which in the perfect crystal has 4 neighbours at a mean 1.88 Å. One F has 1 Si at 1.95 Å, 1 Ti at 2.00 Å and 1 Si at 2.30 Å, and lies 0.24 Å from a site of C, which in the perfect crystal has 4 neighbours at a mean 1.88 Å. The host's other largest moves are Si by 0.42 Å and Si by 0.39 Å.", "nearest_atoms_Å": ["Ti -0.80 -0.55 0.24", "F 0.80 0.55 -0.24", "Si 0.73 2.38 0.42", "C -0.83 -2.42 -0.32", "C -2.44 0.36 -0.32", "C -0.82 -0.56 2.23", "Si 2.58 -0.73 0.46", "Si 0.73 0.34 -2.61"]}, "Bader_charges_and_volumes_in_HSE06": "Ti +1.89 e and 8.7 Å³; F -0.90 e and 11.2 Å³; the perfect host's C -2.87 e and 16.3 Å³; the perfect host's Si +2.87 e and 4.3 Å³", "elastic_dipole_eV": {"HSE06": [18.0, 16.4, 0.1, -0.7, -0.5, 1.0], "DD-r²SCAN": [18.0, 16.5, 0.2, -0.7, -0.4, 1.0], "r²SCAN": [18.2, 16.9, 0.5, -0.6, -0.3, 0.9]}, "relaxation_volume_Å3": {"HSE06": 7.9, "DD-r²SCAN": 7.8, "r²SCAN": 8.3}, "relaxation_volume_with_the_Fermi_level_at_the_conduction_band_Å3": {"HSE06": 9.0, "DD-r²SCAN": 9.3, "r²SCAN": 9.4}, "slopes_of_the_formation_energy": {"meV_per_%_of_biaxial_strain": {"(0 0 1)": {"HSE06": -343, "DD-r²SCAN": -344, "r²SCAN": -350}}, "meV_per_%_of_strain_under_uniaxial_stress": {"[1 0 0]": {"HSE06": -145, "DD-r²SCAN": -146, "r²SCAN": -148}, "[1 1 0]": {"HSE06": -142, "DD-r²SCAN": -143, "r²SCAN": -145}, "[0 1 0]": {"HSE06": -120, "DD-r²SCAN": -123, "r²SCAN": -127}}}}, {"charge": 1, "net_spin_μB": 0, "structure_in_HSE06": {"point_group_within_0.1_Å": "m", "in_words": "One Ti has 2 C at 1.97 Å, 1 F at 2.14 Å, 1 C at 2.18 Å and 1 Si at 2.72 Å, and lies 0.37 Å from a site of Si, which in the perfect crystal has 4 neighbours at a mean 1.88 Å. One F has 2 Si at 1.84 Å and 1 Ti at 2.14 Å, and lies 0.80 Å from a site of C, which in the perfect crystal has 4 neighbours at a mean 1.88 Å. The host's other largest moves are Si by 0.31 Å and Si by 0.31 Å.", "nearest_atoms_Å": ["Ti -0.91 -0.53 -0.18", "F 0.91 0.53 0.18", "Si 2.30 -0.68 0.31", "Si 0.56 2.33 0.31", "C -1.03 -2.46 -0.53", "C -2.65 0.34 -0.53", "C -0.97 -0.56 2.00", "Si 0.41 0.24 -2.43"]}, "Bader_charges_and_volumes_in_HSE06": "Ti +1.77 e and 9.1 Å³; F -0.98 e and 9.9 Å³", "elastic_dipole_eV": {"HSE06": [12.2, 9.8, 9.4, 4.7, 8.2, 2.1], "DD-r²SCAN": [12.4, 9.8, 9.6, 4.9, 8.6, 2.2], "r²SCAN": [12.5, 10.3, 9.4, 4.7, 8.1, 1.9]}, "relaxation_volume_Å3": {"HSE06": 7.2, "DD-r²SCAN": 7.2, "r²SCAN": 7.6}, "relaxation_volume_with_the_Fermi_level_at_the_conduction_band_Å3": {"HSE06": 7.6, "DD-r²SCAN": 7.7, "r²SCAN": 7.9}, "slopes_of_the_formation_energy": {"meV_per_%_of_biaxial_strain": {"(0 0 1)": {"HSE06": -202, "DD-r²SCAN": -204, "r²SCAN": -211}}, "meV_per_%_of_strain_under_uniaxial_stress": {"[1 0 0], [1 1 0]": {"HSE06": -94, "DD-r²SCAN": -97, "r²SCAN": -98}, "[0 1 0]": {"HSE06": -51, "DD-r²SCAN": -51, "r²SCAN": -58}}}}, {"charge": 0, "net_spin_μB": 1, "structure_in_HSE06": {"point_group_within_0.04_Å": "m", "in_words": "One F has 1 Si at 1.61 Å and 1 Ti at 2.03 Å, and lies 0.84 Å from a site of C, which in the perfect crystal has 4 neighbours at a mean 1.88 Å. One Ti has 3 C at 1.98 to 2.08 Å and 1 F at 2.03 Å, and lies 0.21 Å from a site of Si, which in the perfect crystal has 4 neighbours at a mean 1.89 Å. The host's other largest moves are Si by 0.53 Å. The largest moments, in μB, are 0.56 on Ti.", "nearest_atoms_Å": ["Ti -0.58 0.34 0.76", "F 0.58 -0.34 -0.76", "Si 0.74 -0.43 -2.36", "C -0.73 0.42 2.73", "C -2.33 -0.49 0.01", "C -0.74 2.27 0.01"]}, "Bader_charges_and_volumes_in_HSE06": "F -0.95 e and 9.7 Å³; Ti +1.76 e and 9.1 Å³", "elastic_dipole_eV": {"HSE06": [3.9, 4.1, 33.4, -2.9, 5.0, 0.2], "DD-r²SCAN": [3.6, 4.3, 34.4, -3.0, 5.3, 0.6], "r²SCAN": [3.4, 4.7, 33.6, -3.0, 5.1, 1.1]}, "relaxation_volume_Å3": {"HSE06": 9.6, "DD-r²SCAN": 9.7, "r²SCAN": 9.9}, "slopes_of_the_formation_energy": {"meV_per_%_of_biaxial_strain": {"(0 0 1)": {"HSE06": -13, "DD-r²SCAN": -16, "r²SCAN": -21}}, "meV_per_%_of_strain_under_uniaxial_stress": {"[1 0 0], [0 1 0]": {"HSE06": -4, "DD-r²SCAN": -2, "r²SCAN": -1}, "[1 1 0]": {"HSE06": -8, "DD-r²SCAN": -14, "r²SCAN": -24}}}}], "levels": [{"transition": "(+3/+1)", "above_the_valence_band_eV": {"HSE06": 1.03, "DD-r²SCAN": 1.14, "r²SCAN": 0.64}, "growth_of_its_distance_from_the_valence_band_meV_per_GPa": {"HSE06": -2, "DD-r²SCAN": -2, "r²SCAN": -2}, "growth_of_its_distance_from_the_conduction_band_meV_per_GPa": {"HSE06": 4, "DD-r²SCAN": 5, "r²SCAN": 5}}, {"transition": "(+1/0)", "notes": ["These charges' lowest forms are different centres, on unlike sites, along unlike axes or with their parts exchanged. So this level and its shifts hold only if the defect can move from one to the other."], "above_the_valence_band_eV": {"HSE06": 2.0, "DD-r²SCAN": 2.13, "r²SCAN": 1.65}, "growth_of_its_distance_from_the_valence_band_meV_per_GPa": {"HSE06": 15, "DD-r²SCAN": 15, "r²SCAN": 14}, "growth_of_its_distance_from_the_conduction_band_meV_per_GPa": {"HSE06": -12, "DD-r²SCAN": -12, "r²SCAN": -12}}], "agreement_of_the_methods": "Each of the defect's volumes and slopes has 3 methods. Of the 17 that aren't close to zero, they agree on every sign, and their range is a median 4% of the largest size. They agree on the order of the charges' volumes.", "series_in_HSE06": {"hydrostatic_pressure": {"volume_change_%": [-1.5, 0.0, 1.5], "pressure_GPa": [3.6, 0.0, -3.38], "band_gap_eV": [3.153, 3.146, 3.138], "charge_+3": {"change_in_formation_energy_meV": [172, 0, -173], "the_same_at_the_conduction_band_meV": [192, 0, -197], "mean_distance_from_Ti_to_its_3_nearest_C_Å": [1.959, 1.967, 1.975], "mean_distance_from_F_to_its_1_nearest_Si_Å": [1.971, 1.95, 1.934]}, "charge_+1": {"change_in_formation_energy_meV": [158, 0, -157], "the_same_at_the_conduction_band_meV": [165, 0, -165], "mean_distance_from_Ti_to_its_3_nearest_C_Å": [2.033, 2.041, 2.05], "mean_distance_from_F_to_its_2_nearest_Si_Å": [1.834, 1.845, 1.856]}, "charge_0": {"change_in_formation_energy_meV": [208, 0, -210], "mean_distance_from_F_to_its_1_nearest_Si_Å": [1.612, 1.613, 1.615], "mean_distance_from_Ti_to_its_3_nearest_C_Å": [2.035, 2.045, 2.055]}, "(+3/+1)_above_the_valence_band_eV": [1.027, 1.034, 1.042], "(+1/0)_between_different_centres_above_the_valence_band_eV": [2.048, 1.998, 1.945]}, "biaxial_strain_on_(0 0 1)": {"strain_%": [-2.0, -1.0, 0.0, 1.0, 2.0], "stress_GPa": [-13.7, -6.58, 0.0, 6.06, 11.62], "volume_change_per_unit_strain": 1.8, "band_gap_eV": [2.986, 3.073, 3.146, 3.145, 3.042], "rise_of_the_valence_top_beyond_its_mean_slope_meV": [13, 3, 0, 64, 161], "charge_+3": {"change_in_formation_energy_meV": [699, 348, 0, -165, -242], "the_same_at_the_conduction_band_meV": [218, 129, 0, -168, -554], "mean_distance_from_Ti_to_its_3_nearest_C_Å": [1.947, 1.957, 1.967, 1.977, 1.987], "mean_distance_from_F_to_its_1_nearest_Si_Å": [2.057, 1.978, 1.95, 1.937, 1.933]}, "charge_+1": {"change_in_formation_energy_meV": [389, 199, 0, -146, -271], "the_same_at_the_conduction_band_meV": [229, 126, 0, -147, -375], "mean_distance_from_Ti_to_its_3_nearest_C_Å": [2.016, 2.029, 2.041, 2.053, 2.065], "mean_distance_from_F_to_its_2_nearest_Si_Å": [1.809, 1.826, 1.845, 1.862, 1.881]}, "charge_0": {"change_in_formation_energy_meV": [-41, -4, 0, -30, -94], "mean_distance_from_F_to_its_1_nearest_Si_Å": [1.61, 1.612, 1.613, 1.615, 1.618], "mean_distance_from_Ti_to_its_3_nearest_C_Å": [2.025, 2.035, 2.045, 2.054, 2.062]}, "(+3/+1)_above_the_valence_band_eV": [0.879, 0.959, 1.034, 1.043, 1.02], "(+1/0)_between_different_centres_above_the_valence_band_eV": [1.568, 1.796, 1.998, 2.114, 2.175]}, "uniaxial_stress_along_[1 0 0]_unless_another_is_named": {"strain_%": [-1.0, 0.0, 1.0], "stress_GPa": [-5.12, 0.0, 4.87], "volume_change_per_unit_strain": 0.71, "band_gap_eV": [3.04, 3.146, 3.069], "rise_of_the_valence_top_beyond_its_mean_slope_meV": [55, 0, 50], "charge_+3": {"direction": ["[0 1 0]", null, "[1 0 0]"], "change_in_formation_energy_meV": [273, 0, -3], "the_same_at_the_conduction_band_meV": [-46, 0, -235], "mean_distance_from_Ti_to_its_3_nearest_C_Å": [1.962, 1.967, 1.97], "mean_distance_from_F_to_its_1_nearest_Si_Å": [1.978, 1.95, 1.939]}, "charge_+1": {"direction": ["[0 1 0]", null, "[1 0 0]"], "change_in_formation_energy_meV": [96, 0, -50], "the_same_at_the_conduction_band_meV": [-10, 0, -127], "mean_distance_from_Ti_to_its_3_nearest_C_Å": [2.035, 2.041, 2.045], "mean_distance_from_F_to_its_2_nearest_Si_Å": [1.827, 1.845, 1.847]}, "charge_0": {"direction": ["[1 0 0]", null, "[1 1 0]"], "change_in_formation_energy_meV": [-5, 0, -25], "mean_distance_from_F_to_its_1_nearest_Si_Å": [1.613, 1.613, 1.614], "mean_distance_from_Ti_to_its_3_nearest_C_Å": [2.041, 2.045, 2.049]}, "(+3/+1)_above_the_valence_band_eV": [0.946, 1.034, 1.01], "(+1/0)_between_different_centres_above_the_valence_band_eV": [1.897, 1.998, 2.023]}}, "run_times": ["HSE06 relaxation and search for lower states of the perfect supercell, in the DFT code (400 atoms): 40 s on one H200.", "HSE06 relaxation and search for lower states, in the DFT code, 3 runs (400 atoms): 63 to 75 s each on one H100.", "HSE06 relaxations and searches for lower states under strain of the perfect supercell, in the DFT code, 3 runs (400 atoms): 72 to 78 s each on one H200.", "HSE06 relaxations and searches for lower states under strain of the perfect supercell, in the DFT code, 2 runs (400 atoms): 73 to 140 s each on one H100.", "HSE06 relaxations and searches for lower states under strain, in the DFT code, 3 runs (400 atoms): 444 to 478 s each on one H100.", "DD-r²SCAN relaxation and search for lower states of the perfect supercell, in the DFT code (400 atoms): 55 s on one H200.", "DD-r²SCAN relaxation and search for lower states, in the DFT code, 3 runs (400 atoms): 79 to 93 s each on one H100.", "r²SCAN relaxation and search for lower states of the perfect supercell, in the DFT code (400 atoms): 135 s on 16 vCPUs (AMD EPYC).", "r²SCAN relaxation and search for lower states, in the DFT code, 3 runs (400 atoms): 448 to 617 s each on 16 vCPUs (AMD EPYC 9755, Intel Xeon 6975P-C)."]}